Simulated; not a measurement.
{"reaction": "SnCl3I + HI → SnCl2I2 + HCl", "what": "Protolysis in the gas: the I of HI takes the place of Cl on Sn, and that leaves with its H.", "about": "One reaction of two uncharged molecules in the gas. The first is a precursor for atomic layer or chemical vapour deposition, a fragment of one or the product of its earlier exchanges, and the other a co-reactant, etchant, by-product or radical that it may meet. Such reactions run where doses overlap, and are only analogues of those on a surface. The reaction was listed by rule, so the same pair may react faster in another way, and its molecules may never have been made. Each is taken as a monomer, though some, such as BH3 and many of Al's, dimerise. Formulas show which atoms are joined, and no multiple bonds.", "method": {"program": "PySCF 2.15.1, in Gaussian basis sets with density fitting. Elements beyond Kr have scalar-relativistic core potentials, and lighter ones no relativity.", "search": "The learned potential OrbMol-v2 searched each molecule's shapes, conformers and spins. It sought the path from random guesses with the bonds half made, and by drawing the free molecules together, and followed each saddle down on both sides. Isomers of one complex are taken to interconvert freely.", "structures": "The lowest few forms of each molecule and the lowest path's saddles were relaxed in ωB97X-D3(BJ), in def2-TZVP with def2-SVP on C and H. So were that path's intermediates, and the reactants' complex and the deepest one where the potential binds them by over 34 kJ/mol, in one whole spin. That functional also gave the harmonic vibrations (by finite differences), the dipoles, the Mayer bond orders and the Hirshfeld charges, whose free atoms are spherical, spin-restricted Hartree–Fock ones.", "energies": "Single points on those structures in def2-TZVPD, with no counterpoise correction. ωB97M-V is the main method, and each molecule has the spin that is lowest in it. Open shells are unrestricted, and so is a singlet saddle, pair's complex or molecule with a partly filled d shell, where ωB97X-D3(BJ) finds that lower. Those states were tested for stability only in that functional, from which the others start. The d⁰ molecules of Cr, Ru and Os were tested too, unless a doubt says otherwise, but are taken as open shells only where all four functionals prefer that by 8 kJ/mol or more, since exact exchange favours it. Other singlet molecules are restricted and untested. r²SCAN has no exact exchange, and usually puts barriers too low. Spin–orbit coupling is left out, but for the levels of free O, OH and halogen atoms, which are from separate first-order PBE0 runs in our DFT code.", "CCSD(T)": "On restricted Hartree–Fock orbitals with a frozen core, in def2-TZVPP, plus MP2's change on going to def2-QZVPP. It isn't extrapolated to a complete basis. Transition metals' outer s and p shells, and the d shells of Ga to Br and In to I, are correlated in these valence bases with no counterpoise correction, which overbinds their saddles and complexes (by up to 26 kJ/mol, or 39%, in a few tests in MP2).", "thermal_terms": "Ideal gases at 1 bar, of rigid rotors with unscaled harmonic vibrations, each in one conformer. The entropy of modes under about 100 cm⁻¹ is damped by Grimme's formula. All the methods share these terms.", "rates": "Transition-state theory from the free reactants over each saddle, with Eckart's tunnelling. That is in series with their meeting, as hard spheres 5 Å across, and with the products' parting, by detailed balance with such a meeting (or for a single product, with its falling apart at kT/h). They're forward rates, in the limit of high pressure, with any complex in a steady state. An error of 10 kJ/mol changes one eightfold at 300 °C. The shared entropies' error can be tenfold too, and isn't in the spread."}, "known_errors": ["Against measurements on small molecules, ωB97M-V missed three of our five marks. Its reaction enthalpies are off by 7 kJ/mol on average (8%) in 27 cases with no transition metal, which passed, and by 20 (24%) in 14 with one, which missed. Its 16 rates of abstraction are off threefold on average, which passed. Its 12 other rates are off twentyfold, and their changes between like cases by 106%, which missed. The worst are its only two of transition metals: Ti(NMe2)4 with NH3 is ten million times too slow, for no known reason, and Fe(CO)4 with H2, which changes spin, 20,000 times too fast. Its 20 activation energies are off by 7 kJ/mol (42%), which missed. In that order CCSD(T), which lacks that Ti case, is off by 6%, 16%, elevenfold, eightfold and 21%. Four more cases have no calculated rate. Nearly all the rates are of silanes and germanes, and none is of Mo, W, Ru, Rh or Ir, nor of an exchange between centres, a silylation, an addition to an oxo or a transfer of O.", "In 47 random cases with a rate, most of them small, a separate search from other random starts gave one over ten times higher in 1 (2%), by 300,000 times, and over ten times lower in 2.", "DFT refines only the potential's lowest saddle for a stage, unless that fails. "], "molecules": {"SnCl3I": {"spin": "singlet", "reacting_bonds": ["Sn–Cl 2.28 Å, order 1.03"], "charges_e": ["Sn +0.49"], "dipole_D": 1.53, "symmetry_number": 3}, "HI": {"spin": "singlet", "reacting_bonds": ["H–I 1.61 Å, order 0.99"], "dipole_D": 0.51, "symmetry_number": 1}, "SnCl2I2": {"spin": "singlet", "reacting_bonds": ["Sn–I 2.60 Å, order 1.09"], "charges_e": ["Sn +0.42"], "dipole_D": 1.55, "symmetry_number": 2}, "HCl": {"spin": "singlet", "reacting_bonds": ["H–Cl 1.28 Å, order 0.99"], "dipole_D": 1.26, "symmetry_number": 1}}, "reaction_enthalpy_at_298_K_kJ_mol": {"ωB97M-V": -20.3, "PW6B95-D3(BJ)": -24.6, "PBE0-D3(BJ)": -25.5, "r²SCAN-D4": -20.6, "CCSD(T)": -24.2, "range": "5.2 kJ/mol, 23% of their mean size", "signs": "agree"}, "of_which_zero_point_kJ_mol": 2.1, "reaction_entropy_at_298_K_J_mol_K": -1.1, "ωB97M-V_reaction_free_energy_at_1_bar_kJ_mol": {"100 °C": -19.7, "200 °C": -19.3, "300 °C": -18.8, "400 °C": -18.3}, "paths": [{"whole_spin": "singlet", "tries": 192, "path": "The lowest found. A lower one may exist.", "stages": [{"saddle_between": "the reactants' complex and the products' complex, by descents in DFT", "imaginary_mode_cm-1": "690i", "enthalpy_over_the_free_reactants_at_298_K_kJ_mol": {"ωB97M-V": 79.6, "PW6B95-D3(BJ)": 64.7, "PBE0-D3(BJ)": 53.7, "r²SCAN-D4": 51.5, "CCSD(T)": 75.3, "range": "28.1 kJ/mol, 43% of their mean size", "signs": "agree"}, "of_which_zero_point_kJ_mol": -2.6, "entropy_at_298_K_J_mol_K": -140.7, "parting": ["Sn–Cl 2.50 Å, order 0.65", "H–I 1.88 Å, order 0.49"], "forming": ["Sn–I 2.92 Å, order 0.64", "H–Cl 1.56 Å, order 0.45"], "other_bonds_between_the_two": ["Cl–I 3.28 Å, order 0.12"], "charge_on_the_first_reactants_atoms_e": -0.03, "structure_Å": "Sn 0.00 0.00 0.00; Cl -1.09 2.02 0.01; Cl 2.11 -0.24 1.32; Cl 1.34 0.39 -1.86; I -1.19 -2.20 -0.74; I -0.84 -0.37 2.77; H 1.01 -0.38 2.41"}]}], "rates": {"°C": [100, 200, 300, 400], "log10_rate_constant_cm3_per_molecule_and_s": {"ωB97M-V": [-24.8, -22.4, -20.7, -19.5], "PW6B95-D3(BJ)": [-22.7, -20.7, -19.4, -18.4], "PBE0-D3(BJ)": [-21.2, -19.5, -18.4, -17.5], "r²SCAN-D4": [-20.9, -19.3, -18.2, -17.4], "CCSD(T)": [-24.2, -21.9, -20.3, -19.2], "range": [3.9, 3.1, 2.5, 2.1]}, "ωB97M-V_log10_chance_per_collision": [-15.2, -12.8, -11.2, -10.0], "ωB97M-V_limited_at_300_°C_by": "a saddle", "ωB97M-V_tunnelling_factor_at_the_highest_saddle": [1.4, 1.2, 1.1, 1.1]}, "run_times": ["search over shapes, conformers and spins, with the learned potential OrbMol-v2, 4 runs (2 to 5 atoms): 7 to 22 s each on 4 vCPUs (AMD EPYC, Intel Xeon).", "ωB97X-D3(BJ) relaxations and vibrations, and single points in four functionals, in PySCF, 2 runs (5 atoms): 232 to 302 s each on 8 vCPUs (AMD EPYC, Intel Xeon).", "ωB97X-D3(BJ) relaxations and vibrations, and single points in four functionals, in PySCF, 2 runs (2 atoms): 8 to 11 s each on 4 vCPUs (AMD EPYC).", "search for a reaction's path, with the learned potential OrbMol-v2, 2 runs (7 atoms): 112 to 170 s each on 16 vCPUs (AMD EPYC).", "ωB97X-D3(BJ) saddle search and vibrations, and single points in four functionals, in PySCF (7 atoms): 1,811 s on 8 vCPUs (AMD EPYC).", "CCSD(T) in a triple-zeta basis, and MP2 in that and a quadruple-zeta one, in PySCF, 2 runs (5 to 7 atoms): 490 to 1,423 s each on 16 vCPUs (AMD EPYC).", "CCSD(T) in a triple-zeta basis, and MP2 in that and a quadruple-zeta one, in PySCF (5 atoms): 615 s on 8 vCPUs (Intel Xeon).", "CCSD(T) in a triple-zeta basis, and MP2 in that and a quadruple-zeta one, in PySCF, 2 runs (2 atoms): 4 to 5 s each on 4 vCPUs (AMD EPYC)."]}